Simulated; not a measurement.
{"property": "segregation of a dopant, solute or vacancy to a planar fault", "host": "Mo", "host_structure": "bcc", "fault": "top of the slip by 1/2[1 -1 1] on (1 1 0)", "guest": "Al on a site of Mo", "series": ["Guests on sites of Mo at the top of the slip by 1/2[1 -1 1] on (1 1 0) in bcc Mo"], "definition": "A segregation energy is that of the cell with the guest at a site, less that with it at the reference, 10.1 Å from the fault's middle. A negative one means that the fault binds the guest. The crystal has slipped by 0.50 of the vector, where its energy is highest, so a negative one lowers the barrier to slip.", "method": "r²SCAN, with plane waves and PAW, in a fixed periodic cell of 120 sites, in which the faults lie 22 Å apart and the guest 8.9 Å from its images. The learned potential PET-MAD, which knows no charge, relaxed 15 starts, with the guest or its neighbours pushed off each site. r²SCAN relaxed every atom, from each ideal site, keeping each start's symmetry, with each atomic plane's centre held sideways. The plane waves faded out smoothly about a cutoff of 450 eV, with Gaussian smearing of 0.2 eV, and energies are taken to zero width. It was relaxed on 4×3×1 k-points, and its energy is on 7×6×2 (generalised). The DFT code's search for lower electronic states ran on each final structure, on the coarser mesh, and included magnetic ones. PBEsol and RPBE repeated the main sites as single points on r²SCAN's structures, at 300 and 300 eV. The structures were scaled by 0.993 for PBEsol and 1.008 for RPBE, which brings the pure host to that functional's own volume. There is no spin–orbit coupling, and no vibration or temperature. Neighbours are listed out to 3.33 Å, or to 1.22 times the nearest one's distance if that is more.", "known_errors": "These segregation energies haven't been checked against measurements. Wider or longer cells, or denser k-meshes, moved the energies of ten substitutional solutes in nonmagnetic elemental metals by 0.005 eV (5%) on average, and at most by 0.02. Larger cells weren't tried in compounds. A search with three times the starts and no symmetry changed one of 13 cases drawn at random, none of them an interstitial, by over 0.01 eV. That was Ni in TiN, by 0.06, which can leave its site in several directions. A metal's expansion is an estimate, corrected by the finer mesh's stress and a guessed stiffness, and can differ by 0.05 Å from its relaxed structure's.", "segregation_energy_on_the_site_nearest_the_fault's_middle_eV": {"r2SCAN": -0.384, "PBEsol": -0.352, "RPBE": -0.345}, "agreement": "The methods agree on the sign. They span 0.039, or 11% of their mean size.", "sites": [{"height_ang": -1.21, "segregation_energy_eV": {"r2SCAN": -0.384, "PBEsol": -0.352, "RPBE": -0.345}, "r2SCAN": {"without_the_guest": {"neighbours_ang": "2 Mo at 2.723, 4 Mo at 2.729, 2 Mo at 2.787, 2 Mo at 3.145, 2 Mo at 3.151", "bader_charge_e": -0.01}, "neighbours_ang": "2 Mo at 2.708, 2 Mo at 2.739, 2 Mo at 2.762, 2 Mo at 2.781, 2 Mo at 3.066, 1 Mo at 3.103, 1 Mo at 3.109", "move_off_the_site_ang": 0.05, "bader_charge_e": 1.04, "segregation_on_the_coarser_mesh_eV": -0.42}}, {"height_ang": -3.44, "segregation_energy_eV": {"r2SCAN": 0.096, "PBEsol": 0.118, "RPBE": 0.106}, "r2SCAN": {"without_the_guest": {"neighbours_ang": "4 Mo at 2.723, 4 Mo at 2.729, 4 Mo at 3.146, 2 Mo at 3.151", "bader_charge_e": 0.0}, "neighbours_ang": "2 Mo at 2.752, 2 Mo at 2.756, 4 Mo at 2.767, 2 Mo at 3.074, 2 Mo at 3.101, 2 Mo at 3.122", "move_off_the_site_ang": 0.0, "bader_charge_e": 0.99, "segregation_on_the_coarser_mesh_eV": 0.062}}, {"height_ang": -5.66, "segregation_energy_eV": {"r2SCAN": 0.032}, "r2SCAN": {"without_the_guest": {"neighbours_ang": "2 Mo at 2.723, 6 Mo at 2.729, 2 Mo at 3.146, 4 Mo at 3.152", "bader_charge_e": 0.0}, "neighbours_ang": "4 Mo at 2.757, 4 Mo at 2.760, 2 Mo at 3.099, 2 Mo at 3.106, 2 Mo at 3.119", "move_off_the_site_ang": 0.0, "bader_charge_e": 1.03, "segregation_on_the_coarser_mesh_eV": 0.014}}, {"height_ang": -7.89, "segregation_energy_eV": {"r2SCAN": -0.01}, "r2SCAN": {"without_the_guest": {"neighbours_ang": "8 Mo at 2.729, 6 Mo at 3.151", "bader_charge_e": 0.0}, "neighbours_ang": "5 Mo at 2.758, 3 Mo at 2.762, 3 Mo at 3.106, 1 Mo at 3.109, 2 Mo at 3.119", "move_off_the_site_ang": 0.0, "bader_charge_e": 1.03, "segregation_on_the_coarser_mesh_eV": -0.02}}, {"height_ang": -10.11, "role": "the reference", "stands_at_eV": 0.0, "r2SCAN": {"without_the_guest": {"neighbours_ang": "8 Mo at 2.729, 6 Mo at 3.151", "bader_charge_e": 0.0}, "neighbours_ang": "6 Mo at 2.759, 2 Mo at 2.761, 3 Mo at 3.106, 1 Mo at 3.109, 2 Mo at 3.119", "move_off_the_site_ang": 0.0, "bader_charge_e": 1.03}}], "change_in_the_fault's_energy_for_each_percent_of_those_sites_mJ_per_m2": {"about": "It's an estimate for dilute guests spread at random, with no segregation. One part sums the energies on the 6 atomic planes of Mo nearest the fault, and is uncertain by about 1.4, from the reference alone. The other is from the fault's own stress, as each per cent changes the lattice by −0.027%, taken as alike along all axes.", "r2SCAN": -12.3, "its_parts": {"from_the_sites": -11.7, "from_the_lattice": -0.6}}, "relaxation_volume_at_the_reference_from_the_cell's_pressure_r2SCAN_ang3": -1.3, "clean_fault_r2SCAN": {"energy_mJ_per_m2": 1555, "expansion_along_the_normal_ang": 0.18, "volume_for_each_site_ang3": 15.77}, "perfect_crystal_r2SCAN": {"space_group": "Im-3m (229)", "unstrained_cell_to_which_the_indices_refer": {"a_ang": 3.151, "b_ang": 3.151, "c_ang": 3.151, "alpha": 90.0, "beta": 90.0, "gamma": 90.0}, "bulk_modulus_at_fixed_shape_and_sites_GPa": 272}, "structures_r2SCAN": {"about": "The atoms are those nearest the guest, in Å from it, with z along the fault's normal.", "cell_ang": [[7.277, -5.145, 0.0], [1.819, 10.291, 0.0], [0.455, -1.286, 22.457]], "at_a_height_of_-1.21_ang": ["Al 0.000 0.000 0.000", "Mo 0.911 1.305 -2.188", "Mo -0.917 -1.309 -2.188", "Mo 2.736 -0.004 0.073", "Mo -2.739 -0.003 0.076", "Mo 1.346 -0.032 2.409", "Mo -1.354 0.034 2.409", "Mo -0.937 2.617 0.057", "Mo 0.931 -2.621 0.057", "Mo -1.797 1.266 -2.138", "Mo 1.793 -1.268 -2.139", "Mo 1.781 2.540 0.052", "Mo -1.789 -2.543 0.053", "Mo 0.468 2.605 2.501", "Mo -0.474 -2.606 2.500", "Mo 2.271 -2.561 2.477", "Mo -2.277 2.561 2.477", "Mo -0.002 -0.001 -4.398", "Mo 3.642 1.284 -2.165", "Mo -0.011 3.866 -2.165", "Mo 0.006 -3.868 -2.164", "Mo -3.648 -1.285 -2.165", "Mo 3.636 -2.573 0.040", "Mo 3.182 2.564 2.477", "Mo -3.184 -2.572 2.480", "Mo 4.090 0.011 2.488", "Mo -0.455 1.278 4.685", "Mo 0.450 -1.282 4.687"], "at_the_reference": ["Al 0.000 0.000 0.000", "Mo 0.919 1.301 -2.250", "Mo 2.759 -0.004 0.002", "Mo 0.920 1.300 2.253", "Mo -0.922 -1.304 -2.250", "Mo -0.925 2.601 0.005", "Mo 0.922 -2.602 0.003", "Mo -2.761 0.001 0.003", "Mo -0.922 -1.302 2.255", "Mo -1.793 1.268 -2.194", "Mo 1.793 -1.270 -2.195", "Mo 1.791 -1.270 2.200", "Mo -1.793 1.268 2.200", "Mo 1.800 2.546 0.004", "Mo -1.800 -2.549 0.004", "Mo -0.001 -0.001 -4.456", "Mo 3.638 -2.574 0.004", "Mo -0.006 3.866 -2.223", "Mo 3.645 1.284 -2.224", "Mo -3.647 -1.285 -2.223", "Mo 0.005 -3.867 -2.224", "Mo 3.646 1.282 2.230", "Mo -0.007 3.866 2.229", "Mo 0.005 -3.868 2.229", "Mo -3.648 -1.285 2.230", "Mo -0.002 -0.001 4.465"]}, "run_times": ["r²SCAN relaxation of the perfect crystal, in the DFT code (1 atoms): 13 s on 8 vCPUs (AMD EPYC).", "r²SCAN single points of the perfect crystal, in the DFT code (10 atoms): 82 s on 8 vCPUs (AMD EPYC).", "r²SCAN relaxations and single points along a slip, in the DFT code (10 atoms): 1,217 s on 16 vCPUs (AMD EPYC).", "a search of a guest's sites and forms on the learned potential PET-MAD (120 atoms): 58 s on 16 vCPUs (AMD EPYC).", "r²SCAN runs of the wide cell without a guest, in the DFT code, 2 runs (120 atoms): 274 to 1,211 s each on 16 vCPUs (AMD EPYC).", "r²SCAN relaxation and single point of a guest at one site, in the DFT code, 5 runs (120 atoms): 2,391 to 2,670 s each on 16 vCPUs (AMD EPYC, Intel Xeon).", "PBEsol search for the perfect crystal's volume, in the DFT code (1 atoms): 5 s on 8 vCPUs (AMD EPYC).", "PBEsol single points on r²SCAN's structures, in the DFT code, 3 runs (120 atoms): 573 to 685 s each on 16 vCPUs (AMD EPYC).", "RPBE search for the perfect crystal's volume, in the DFT code (1 atoms): 6 s on 8 vCPUs (AMD EPYC).", "RPBE single points on r²SCAN's structures, in the DFT code, 3 runs (120 atoms): 524 to 865 s each on 16 vCPUs (AMD EPYC)."]}